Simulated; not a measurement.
{"series": "Wet etching of Si(SiH₃)₃–Br by HF₂⁻", "what_changes": "the number of explicit waters", "about": "These values are gathered from the members' own records, and the series may have further members that aren't given here. A pair of members is compared in the methods that have both. The methods disagree on it if two put it in opposite orders, each by more than any stated margin, and it's otherwise too close to tell if one is within that margin. Signs are counted likewise. A percentage is null where the mean size is within the margin. Agreement between methods doesn't show that they're right.", "quantities": [{"quantity": "the free-energy barrier at 25 °C, in kJ/mol, as the largest rise from the separate reactants, their complex or an intermediate", "methods_and_checks": ["Each cluster is a free molecule, whose name gives the bond that breaks after a dash, or as atoms 1 and 2 of its SMILES, and one step's rate isn't a film's etch rate. The functionals' values are def2-TZVPD single points by PySCF 2.15.1, in SMD water unless another continuum is named, on B3LYP-D4's structures, which a learned potential proposed, and with B3LYP-D4's vibrations. Any CCSD(T) is Psi4 1.11's DLPNO, with MP2's correction to the basis limit and ωB97M-V's solvation. The separate reactants are the cluster alone, and the etchant with its waters, each at 1 mol/L but for water, which is pure. Every method's barrier is along the path whose top is the lowest found by ωB97M-V, though it may start from a minimum beside that path, and every method's highest free energy is on that same path, which needn't be the lowest by the other methods. These calculations missed their check against measurements. ωB97M-V's barriers are 13 kJ/mol (17%) off on average for molecules in water, and order 49 of 53 clearly different pairs rightly, but its differences are about as far off as the measured ones are large. Against films' etch rates it's 27 kJ/mol (30%) off for Si, Ge and their compounds, and 44 (54%) too low for metals' oxides. It orders only 24 of 35 clear pairs of films rightly, and wrongly makes nitride faster than silica in dilute HF, and Ge slower than Si in H₂O₂.", {"for": ["no further water molecules", "1 further water molecule"], "about": "The continuum alone hydrates a small ion too weakly, so with few waters the separate reactants lie too high, by tens of kJ/mol where there are none, and the levels above them are too low. The barrier can still be much higher, with so little water to carry a proton or hydrate the group that leaves."}], "members": [{"member": "no further water molecules", "note": "Associative. Its record lists a doubt.", "ωB97M-V": 20.9, "PBE0-D3(BJ)": 31.1, "r²SCAN-D4": 21.4, "LC-ωPBE-D3(BJ)": 29.7, "CCSD(T)": 27.2, "ωB97M-V in C-PCM": 23.1}, {"member": "1 further water molecule", "note": "Associative. Its record lists a doubt.", "ωB97M-V": 29.5, "PBE0-D3(BJ)": 36.3, "r²SCAN-D4": 32.8, "LC-ωPBE-D3(BJ)": 35.3, "ωB97M-V in C-PCM": 31.7}, {"member": "2 further water molecules", "note": "Associative. Its record lists a doubt.", "ωB97M-V": 38.4, "PBE0-D3(BJ)": 42.5, "r²SCAN-D4": 36.0, "LC-ωPBE-D3(BJ)": 43.6, "ωB97M-V in C-PCM": 41.8}, {"member": "3 further water molecules", "note": "Associative. Its record lists a doubt.", "ωB97M-V": 26.2, "PBE0-D3(BJ)": 33.9, "r²SCAN-D4": 28.0, "LC-ωPBE-D3(BJ)": 35.0, "CCSD(T)": 37.0, "ωB97M-V in C-PCM": 25.3}, {"member": "4 further water molecules", "note": "Associative. Its record lists a doubt.", "ωB97M-V": 24.3, "PBE0-D3(BJ)": 32.3, "r²SCAN-D4": 27.3, "LC-ωPBE-D3(BJ)": 33.5, "ωB97M-V in C-PCM": 24.3}, {"member": "6 further water molecules", "note": "Associative.", "ωB97M-V": 20.9, "PBE0-D3(BJ)": 31.1, "r²SCAN-D4": 27.8, "LC-ωPBE-D3(BJ)": 29.0, "ωB97M-V in C-PCM": 24.4}], "agreement": {"margin": 4.0, "all methods": {"on_each_member's_sign": {"agree": 6, "disagree": 0}, "on_each_pair's_order": {"agree": 6, "disagree": 0, "too_close_to_tell": 9}}, "PBE0-D3(BJ) against ωB97M-V": {"on_each_member's_sign": {"agree": 6, "disagree": 0}, "on_each_pair's_order": {"agree": 7, "disagree": 0, "too_close_to_tell": 8}, "mean_difference": 7.83, "mean_absolute_difference_as_percent_of_the_mean_size": 29.3, "mean_absolute_difference_in_changes_between_members_as_percent_of_their_mean_size": 35.6}, "r²SCAN-D4 against ωB97M-V": {"on_each_member's_sign": {"agree": 6, "disagree": 0}, "on_each_pair's_order": {"agree": 8, "disagree": 0, "too_close_to_tell": 7}, "mean_difference": 2.18, "mean_absolute_difference_as_percent_of_the_mean_size": 11.2, "mean_absolute_difference_in_changes_between_members_as_percent_of_their_mean_size": 48.7}, "LC-ωPBE-D3(BJ) against ωB97M-V": {"on_each_member's_sign": {"agree": 6, "disagree": 0}, "on_each_pair's_order": {"agree": 9, "disagree": 0, "too_close_to_tell": 6}, "mean_difference": 7.65, "mean_absolute_difference_as_percent_of_the_mean_size": 28.7, "mean_absolute_difference_in_changes_between_members_as_percent_of_their_mean_size": 25.8}, "ωB97M-V in C-PCM against ωB97M-V": {"on_each_member's_sign": {"agree": 6, "disagree": 0}, "on_each_pair's_order": {"agree": 8, "disagree": 0, "too_close_to_tell": 7}, "mean_difference": 1.73, "mean_absolute_difference_as_percent_of_the_mean_size": 7.6, "mean_absolute_difference_in_changes_between_members_as_percent_of_their_mean_size": 28.0}, "CCSD(T) against ωB97M-V": {"on_each_member's_sign": {"agree": 2, "disagree": 0}, "on_each_pair's_order": {"agree": 1, "disagree": 0}, "mean_difference": 8.55, "mean_absolute_difference_as_percent_of_the_mean_size": 36.3, "mean_absolute_difference_in_changes_between_members_as_percent_of_their_mean_size": 84.9}}}, {"quantity": "the path's highest free energy above the separate reactants at 25 °C, in kJ/mol", "methods_and_checks": ["Each cluster is a free molecule, whose name gives the bond that breaks after a dash, or as atoms 1 and 2 of its SMILES, and one step's rate isn't a film's etch rate. The functionals' values are def2-TZVPD single points by PySCF 2.15.1, in SMD water unless another continuum is named, on B3LYP-D4's structures, which a learned potential proposed, and with B3LYP-D4's vibrations. Any CCSD(T) is Psi4 1.11's DLPNO, with MP2's correction to the basis limit and ωB97M-V's solvation. The separate reactants are the cluster alone, and the etchant with its waters, each at 1 mol/L but for water, which is pure. Every method's barrier is along the path whose top is the lowest found by ωB97M-V, though it may start from a minimum beside that path, and every method's highest free energy is on that same path, which needn't be the lowest by the other methods. These calculations missed their check against measurements. ωB97M-V's barriers are 13 kJ/mol (17%) off on average for molecules in water, and order 49 of 53 clearly different pairs rightly, but its differences are about as far off as the measured ones are large. Against films' etch rates it's 27 kJ/mol (30%) off for Si, Ge and their compounds, and 44 (54%) too low for metals' oxides. It orders only 24 of 35 clear pairs of films rightly, and wrongly makes nitride faster than silica in dilute HF, and Ge slower than Si in H₂O₂.", {"for": ["no further water molecules", "1 further water molecule"], "about": "The continuum alone hydrates a small ion too weakly, so with few waters the separate reactants lie too high, by tens of kJ/mol where there are none, and the levels above them are too low. The barrier can still be much higher, with so little water to carry a proton or hydrate the group that leaves."}], "members": [{"member": "no further water molecules", "ωB97M-V": 20.9, "PBE0-D3(BJ)": 31.1, "r²SCAN-D4": 21.4, "LC-ωPBE-D3(BJ)": 29.7, "CCSD(T)": 27.2, "ωB97M-V in C-PCM": 23.1}, {"member": "1 further water molecule", "ωB97M-V": 29.5, "PBE0-D3(BJ)": 36.3, "r²SCAN-D4": 32.8, "LC-ωPBE-D3(BJ)": 35.3, "ωB97M-V in C-PCM": 31.7}, {"member": "2 further water molecules", "ωB97M-V": 38.4, "PBE0-D3(BJ)": 42.5, "r²SCAN-D4": 36.0, "LC-ωPBE-D3(BJ)": 43.6, "ωB97M-V in C-PCM": 41.8}, {"member": "3 further water molecules", "ωB97M-V": 26.2, "PBE0-D3(BJ)": 33.9, "r²SCAN-D4": 28.0, "LC-ωPBE-D3(BJ)": 35.0, "CCSD(T)": 37.0, "ωB97M-V in C-PCM": 25.3}, {"member": "4 further water molecules", "ωB97M-V": 24.3, "PBE0-D3(BJ)": 32.3, "r²SCAN-D4": 27.3, "LC-ωPBE-D3(BJ)": 33.5, "ωB97M-V in C-PCM": 24.3}, {"member": "6 further water molecules", "ωB97M-V": 20.9, "PBE0-D3(BJ)": 31.1, "r²SCAN-D4": 27.8, "LC-ωPBE-D3(BJ)": 29.0, "ωB97M-V in C-PCM": 24.4}], "agreement": {"margin": 4.0, "all methods": {"on_each_member's_sign": {"agree": 6, "disagree": 0}, "on_each_pair's_order": {"agree": 6, "disagree": 0, "too_close_to_tell": 9}}, "PBE0-D3(BJ) against ωB97M-V": {"on_each_member's_sign": {"agree": 6, "disagree": 0}, "on_each_pair's_order": {"agree": 7, "disagree": 0, "too_close_to_tell": 8}, "mean_difference": 7.83, "mean_absolute_difference_as_percent_of_the_mean_size": 29.3, "mean_absolute_difference_in_changes_between_members_as_percent_of_their_mean_size": 35.6}, "r²SCAN-D4 against ωB97M-V": {"on_each_member's_sign": {"agree": 6, "disagree": 0}, "on_each_pair's_order": {"agree": 8, "disagree": 0, "too_close_to_tell": 7}, "mean_difference": 2.18, "mean_absolute_difference_as_percent_of_the_mean_size": 11.2, "mean_absolute_difference_in_changes_between_members_as_percent_of_their_mean_size": 48.7}, "LC-ωPBE-D3(BJ) against ωB97M-V": {"on_each_member's_sign": {"agree": 6, "disagree": 0}, "on_each_pair's_order": {"agree": 9, "disagree": 0, "too_close_to_tell": 6}, "mean_difference": 7.65, "mean_absolute_difference_as_percent_of_the_mean_size": 28.7, "mean_absolute_difference_in_changes_between_members_as_percent_of_their_mean_size": 25.8}, "ωB97M-V in C-PCM against ωB97M-V": {"on_each_member's_sign": {"agree": 6, "disagree": 0}, "on_each_pair's_order": {"agree": 8, "disagree": 0, "too_close_to_tell": 7}, "mean_difference": 1.73, "mean_absolute_difference_as_percent_of_the_mean_size": 7.6, "mean_absolute_difference_in_changes_between_members_as_percent_of_their_mean_size": 28.0}, "CCSD(T) against ωB97M-V": {"on_each_member's_sign": {"agree": 2, "disagree": 0}, "on_each_pair's_order": {"agree": 1, "disagree": 0}, "mean_difference": 8.55, "mean_absolute_difference_as_percent_of_the_mean_size": 36.3, "mean_absolute_difference_in_changes_between_members_as_percent_of_their_mean_size": 84.9}}}]}